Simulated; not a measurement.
{"formula": "Y5Ir19Si12", "space_group": "P-62m", "property": "orbital make-up of the electronic states", "method": {"name": "r²SCAN, with Löwdin's projections of the states", "program": "our DFT code", "known_error": "In our tests on 61 crystals, our DFT code and VASP agreed within 0.05 eV on a centre and 1 point on a share nine times in ten, but another choice of orbitals often changes a share by 10 to 60% of itself, and typically moves a centre by 0.1 eV, or by 0.3 for an early metal's d and 0.7 for a metal's p."}, "notes": ["Our DFT code projects the states on free atoms' orbitals, made orthogonal by Löwdin's method, and our own script averages over energy, so counts and shares are approximate.", "A shell's centre is the mean energy of the middle 80% of its filled states, over all its element's atoms, and its marks are the means around their 10% and 90% points. Its count includes its share of the bonds, so a formally empty shell has one too.", "Energies are from the Fermi level, and states are counted down to −12 eV, or −17 for Y 4d and Si 3p. A shell may have gaps between its marks, so its centre is a mean and needn't be a level. Weight in a distant band can pull a mark far out, and the centre too.", "Densities of states are of both spins, and are converged to about 5%, except beside narrow peaks and in dips. Those at the Fermi level are averaged over about 0.1 eV, so beside a steep edge they take in its tail.", "The rest of the states lies in shells that aren't named, such as most elements' outer s, or in no orbital, as between the atoms. Most metals' empty p shells aren't projected on, so their neighbours' counts and shares take in part of that weight.", "The d shell of Y is wide enough to take in part of the neighbours' states, so its weight in the filled states and at the Fermi level can be too high.", "These states are calculated without spin–orbit coupling, which would split Ir 5d."], "structure": {"cell": {"a": 12.75, "c": 3.964}, "sites": [["Y", "2c", "1/3", "2/3", 0], ["Y", "3g", 0.1854, 0, 0.5], ["Ir", "1a", 0, 0, 0], ["Ir", "3f", 0.5532, 0, 0], ["Ir", "3g", 0.7173, 0, 0.5], ["Ir", "6j", 0.1829, 0.8057, 0], ["Ir", "6k", 0.1263, 0.4883, 0.5], ["Si", "3f", 0.3691, 0, 0], ["Si", "3f", 0.8183, 0, 0], ["Si", "6k", 0.1687, 0.6886, 0.5]], "relaxed_in": "r²SCAN", "starting_structure": "a guess, made by putting other elements into another crystal's structure, and relaxing or resizing it with learned potentials"}, "values": {"filled_shells": {"Y 4d": {"electrons_per_atom": 2.1, "centre_eV": -3.22, "lower_mark_eV": -8.1, "upper_mark_eV": -0.6}, "Ir 5d": {"electrons_per_atom": 8.1, "centre_eV": -3.48, "lower_mark_eV": -6.3, "upper_mark_eV": -1.3}, "Si 3p": {"electrons_per_atom": 2.8, "centre_eV": -4.76, "lower_mark_eV": -7.2, "upper_mark_eV": -1.4}}, "states_at_the_fermi_level_per_eV_per_atom": 0.25, "mean_states_per_eV_per_atom_in_ranges_from_the_fermi_level": {"−1.5 to 0 eV": 0.52, "−0.3 to 0 eV": 0.28, "0 to 0.3 eV": 0.21, "0 to 1.5 eV": 0.39}, "shares_at_the_fermi_level_percent": {"Ir 5d": 49, "Si 3p": 20, "Y 4d": 18, "the rest": 14}, "states_at_the_fermi_level_per_eV_per_atom_of_its_element": {"Y 4d": 0.32, "Ir 5d": 0.23, "Si 3p": 0.15}}, "ground_state": {"method": "r²SCAN", "program": "our DFT code", "energy_above_hull_meV_per_atom": 0, "magnetic_order": "none"}, "notes_on_the_results": {"notes": ["Within 1.5 eV of the Fermi level the density of states, per eV and atom and averaged over about 0.1 eV, is highest (0.87) at the lower end of that range. Within 1.5 eV of the Fermi level it is lowest (0.19) at +0.25 eV."]}, "run_times": {"this_property": ["Our DFT code, r²SCAN single point with density of states (36 atoms, 144 k-points, 612-point k-mesh for the density of states): 6.3 min on 16 vCPUs (Intel Xeon)."]}}